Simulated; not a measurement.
{"formula": "KPbPO4", "space_group": "Pnma", "property": "orbital make-up of the electronic states", "method": {"name": "r²SCAN, with Löwdin's projections of the states", "program": "our DFT code", "known_error": "In our tests on 61 crystals, our DFT code and VASP agreed within 0.05 eV on a centre and 1 point on a share nine times in ten, but another choice of orbitals often changes a share by 10 to 60% of itself, and typically moves a centre by 0.1 eV, or by 0.3 for an early metal's d and 0.7 for a metal's p."}, "notes": ["Our DFT code projects the states on free atoms' orbitals, made orthogonal by Löwdin's method, and our own script averages over energy, so counts and shares are approximate.", "A shell's centre is the mean energy of the middle 80% of its filled states, over all its element's atoms, and its marks are the means around their 10% and 90% points. Its count includes its share of the bonds, so a formally empty shell has one too.", "What a shell has below the lowest energy that is counted, as in the 2s bands of N, O and F, is left out, so its count can be short.", "Energies are from the valence-band top, and states are counted down to −12 eV, or −17 for K 3p and Pb 6s. A shell may have gaps between its marks, so its centre is a mean and needn't be a level. Weight in a distant band can pull a mark far out, and the centre too.", "The shares of the highest filled and the lowest empty state are means over any states that are degenerate with them. Those within 0.3 eV can differ, since a flatter band nearby can outweigh that state.", "The rest of the states lies in shells that aren't named, such as most elements' outer s, or in no orbital, as between the atoms. Most metals' empty p shells aren't projected on, so their neighbours' counts and shares take in part of that weight.", "These states are calculated without spin–orbit coupling, which would split Pb 6p.", "The remaining notes are on the crystal's structure and ground state.", "The gap in r²SCAN is typically 20 to 30% too narrow, by our tests.", "With spin–orbit coupling a gap in r²SCAN is usually too narrow, so it needn't be nearer the real one than the gap without."], "values": {"filled_shells": {"K 3p": {"electrons_per_atom": 6.0, "centre_eV": -11.58, "lower_mark_eV": -11.7, "upper_mark_eV": -11.5}, "Pb 6s": {"electrons_per_atom": 1.9, "centre_eV": -4.94, "lower_mark_eV": -7.7, "upper_mark_eV": -0.4}, "Pb 6p": {"electrons_per_atom": 0.9, "centre_eV": -3.25, "lower_mark_eV": -6.3, "upper_mark_eV": -0.9}, "P 3p": {"electrons_per_atom": 1.1, "centre_eV": -4.7, "lower_mark_eV": -5.5, "upper_mark_eV": -3.2}, "O 2p": {"electrons_per_atom": 5.0, "centre_eV": -2.44, "lower_mark_eV": -5.7, "upper_mark_eV": -0.5}}, "shares_within_0.3_eV_of_the_valence_band_top_percent": {"O 2p": 83, "Pb 6s": 13, "Pb 6p": 1, "the rest": 2}, "shares_within_0.3_eV_of_the_conduction_band_bottom_percent": {"Pb 6p": 72, "O 2p": 7, "P 3p": 1, "the rest": 20}, "shares_of_the_highest_filled_state_percent": {"O 2p": 79, "Pb 6s": 16, "Pb 6p": 2, "the rest": 2}, "shares_of_the_lowest_empty_state_percent": {"Pb 6p": 69, "O 2p": 6, "P 3p": 1, "the rest": 24}}, "structure": {"cell": {"a": 7.453, "b": 5.674, "c": 9.983}, "sites": [["K", "4c", 0.1496, 0.25, 0.0811], ["Pb", "4c", 0.492, 0.25, 0.8131], ["P", "4c", 0.2094, 0.25, 0.4178], ["O", "4c", 0.0036, 0.25, 0.4417], ["O", "4c", 0.3073, 0.25, 0.5538], ["O", "8d", 0.2392, 0.527, 0.8368]], "relaxed_in": "r²SCAN", "starting_structure": "a guess, made by putting other elements into another crystal's structure, and relaxing or resizing it with learned potentials"}, "ground_state": {"method": "r²SCAN", "program": "our DFT code", "energy_above_hull_meV_per_atom": 0, "magnetic_order": "none"}, "notes_on_the_results": {"notes": ["The highest energy at which K 3p holds most of the states is −11.46 eV, and the next band begins 2.90 eV above that."]}, "run_times": {"this_property": ["Our DFT code, r²SCAN single point with density of states (28 atoms, 60 k-points, 480-point k-mesh for the density of states): 66 s on 16 vCPUs (Intel Xeon)."]}}